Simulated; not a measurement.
{"formula": "Nb3S", "space_group": "I-42m", "property": "orbital make-up of the electronic states", "method": {"name": "r²SCAN, with Löwdin's projections of the states", "program": "our DFT code", "known_error": "In our tests on 61 crystals, our DFT code and VASP agreed within 0.05 eV on a centre and 1 point on a share nine times in ten, but another choice of orbitals often changes a share by 10 to 60% of itself, and typically moves a centre by 0.1 eV, or by 0.3 for an early metal's d and 0.7 for a metal's p."}, "notes": ["Our DFT code projects the states on free atoms' orbitals, made orthogonal by Löwdin's method, and our own script averages over energy, so counts and shares are approximate.", "A shell's centre is the mean energy of the middle 80% of its filled states, over all its element's atoms, and its marks are the means around their 10% and 90% points. Its count includes its share of the bonds, so a formally empty shell has one too.", "Energies are from the Fermi level, and states are counted down to −17 eV. A shell may have gaps between its marks, so its centre is a mean and needn't be a level. Weight in a distant band can pull a mark far out, and the centre too.", "Densities of states are of both spins, and are converged to about 5%, except beside narrow peaks and in dips. Those at the Fermi level are averaged over about 0.1 eV, so beside a steep edge they take in its tail.", "The rest of the states lies in shells that aren't named, such as most elements' outer s, or in no orbital, as between the atoms. Most metals' empty p shells aren't projected on, so their neighbours' counts and shares take in part of that weight."], "values": {"filled_shells": {"Nb 4d": {"electrons_per_atom": 4.3, "centre_eV": -2.3, "lower_mark_eV": -6.2, "upper_mark_eV": -0.5}, "S 3p": {"electrons_per_atom": 4.2, "centre_eV": -6.7, "lower_mark_eV": -7.6, "upper_mark_eV": -4.5}}, "states_at_the_fermi_level_per_eV_per_atom": 0.5, "mean_states_per_eV_per_atom_in_ranges_from_the_fermi_level": {"−1.5 to 0 eV": 0.81, "−0.3 to 0 eV": 0.63, "0 to 0.3 eV": 0.47, "0 to 1.5 eV": 0.68}, "shares_at_the_fermi_level_percent": {"Nb 4d": 89, "S 3p": 2, "the rest": 9}, "states_at_the_fermi_level_per_eV_per_atom_of_its_element": {"Nb 4d": 0.59, "S 3p": 0.047}}, "structure": {"cell": {"a": 10.343, "c": 4.869}, "sites": [["Nb", "8f", 0.3584, 0, 0], ["Nb", "8i", 0.0932, 0.0932, 0.2401], ["Nb", "8i", 0.1996, 0.1996, 0.7167], ["S", "8g", 0.2894, 0, 0.5]], "relaxed_in": "r²SCAN", "starting_structure": "a guess, made by putting other elements into another crystal's structure, and relaxing or resizing it with learned potentials"}, "ground_state": {"method": "r²SCAN", "program": "our DFT code", "energy_above_hull_meV_per_atom": 49, "magnetic_order": "none"}, "notes_on_the_results": {"notes": ["Within 1.5 eV of the Fermi level the density of states, per eV and atom and averaged over about 0.1 eV, is highest (0.97) at the lower end of that range. Within 1.5 eV of the Fermi level it is lowest (0.46) at +0.10 eV."]}, "run_times": {"this_property": ["Our DFT code, r²SCAN single point with density of states (16 atoms, 8×8×8 k-mesh, 15×15×15 k-mesh for the density of states): 88 s on 16 vCPUs (AMD EPYC)."]}}